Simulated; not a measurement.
{"series": "Adsorption of InMe3 on layered materials", "what_changes": "the material", "about": "These values are gathered from the members' own records, and the series may have further members that aren't given here. A pair of members is compared in the methods that have both. The methods disagree on it if two put it in opposite orders, each by more than any stated margin, and it's otherwise too close to tell if one is within that margin. Signs are counted likewise. A percentage is null where the mean size is within the margin. Agreement between methods doesn't show that they're right.", "quantities": [{"quantity": "adsorption energy, in eV", "methods_and_checks": ["Plane-wave PAW DFT, with one adsorbate in a periodic slab's cell. A learned potential proposed the poses, r²SCAN+rVV10 relaxed the best, and the other functionals took its lowest structure, which they relaxed again on metals and left as it was elsewhere, so another form may be lower in them. Each value is for the lowest structure found in which the adsorbate stays whole, counted from the clean slab and the free adsorbate, and is negative for binding. A member that reacted in every start, or in effect in its lowest structure, is missing. Reactions weren't searched for and no barrier was calculated, so a member with no remark on a lower product may be only metastable too. Members can also differ in their cell, as each one's coverage shows, and unlike surfaces in their slab's thickness and in how fully they're ended."], "members": [{"member": "a free sheet of graphene", "note": "0.8 per nm²; no bond to the surface; its class is unchecked against measurements", "r²SCAN+rVV10": -0.57, "rev-vdW-DF2": -0.52, "RPBE-D3": -0.52}, {"member": "graphite(0001)", "note": "0.8 per nm²; no bond to the surface; its class is unchecked against measurements", "r²SCAN+rVV10": -0.63, "rev-vdW-DF2": -0.56, "RPBE-D3": -0.57}, {"member": "a free monolayer of h-BN", "note": "0.7 per nm²; no bond to the surface; its class is unchecked against measurements", "r²SCAN+rVV10": -0.61, "rev-vdW-DF2": -0.52, "RPBE-D3": -0.48, "HSE06-D3": -0.61, "ωB97M-V": -0.68}, {"member": "a free monolayer of MoS₂", "note": "0.7 per nm²; In partly bonded to the surface's S at 3.05 Å; its class is unchecked against measurements", "r²SCAN+rVV10": -0.56, "rev-vdW-DF2": -0.52, "RPBE-D3": -0.61, "HSE06-D3": -0.82, "ωB97M-V": -0.63}, {"member": "a free monolayer of MoSe₂", "note": "0.7 per nm²; In partly bonded to the surface's Se at 3.14 Å; its class is unchecked against measurements", "r²SCAN+rVV10": -0.57, "rev-vdW-DF2": -0.51, "RPBE-D3": -0.63, "HSE06-D3": -0.85, "ωB97M-V": -0.64}, {"member": "a free monolayer of WS₂", "note": "0.7 per nm²; In partly bonded to the surface's S at 3.08 Å; its class is unchecked against measurements", "r²SCAN+rVV10": -0.56, "rev-vdW-DF2": -0.51, "RPBE-D3": -0.63, "HSE06-D3": -0.85, "ωB97M-V": -0.63}, {"member": "a free monolayer of WSe₂", "note": "0.7 per nm²; In partly bonded to the surface's Se at 3.15 Å; its class is unchecked against measurements", "r²SCAN+rVV10": -0.57, "rev-vdW-DF2": -0.5, "RPBE-D3": -0.65, "HSE06-D3": -0.88, "ωB97M-V": -0.64}], "agreement": {"margin": 0.05, "all methods": {"on_each_member's_sign": {"agree": 7, "disagree": 0}, "on_each_pair's_order": {"agree": 0, "disagree": 3, "too_close_to_tell": 18}}, "rev-vdW-DF2 against r²SCAN+rVV10": {"on_each_member's_sign": {"agree": 7, "disagree": 0}, "on_each_pair's_order": {"agree": 1, "disagree": 0, "too_close_to_tell": 20}, "mean_difference": 0.0614, "mean_absolute_difference_as_percent_of_the_mean_size": 10.6, "mean_absolute_difference_in_changes_between_members_as_percent_of_their_mean_size": null}, "RPBE-D3 against r²SCAN+rVV10": {"on_each_member's_sign": {"agree": 7, "disagree": 0}, "on_each_pair's_order": {"agree": 0, "disagree": 3, "too_close_to_tell": 18}, "mean_difference": -0.00286, "mean_absolute_difference_as_percent_of_the_mean_size": 12.3, "mean_absolute_difference_in_changes_between_members_as_percent_of_their_mean_size": null}, "HSE06-D3 against r²SCAN+rVV10": {"on_each_member's_sign": {"agree": 5, "disagree": 0}, "on_each_pair's_order": {"agree": 0, "disagree": 0, "too_close_to_tell": 10}, "mean_difference": -0.228, "mean_absolute_difference_as_percent_of_the_mean_size": 39.7, "mean_absolute_difference_in_changes_between_members_as_percent_of_their_mean_size": null}, "ωB97M-V against r²SCAN+rVV10": {"on_each_member's_sign": {"agree": 5, "disagree": 0}, "on_each_pair's_order": {"agree": 0, "disagree": 0, "too_close_to_tell": 10}, "mean_difference": -0.07, "mean_absolute_difference_as_percent_of_the_mean_size": 12.2, "mean_absolute_difference_in_changes_between_members_as_percent_of_their_mean_size": null}}}]}